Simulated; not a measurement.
{"reaction": "Al(CH3)2Cl + SnCl4 → Al(CH3)Cl2 + Sn(CH3)Cl3", "what": "Exchange of ligands in the gas: CH3 on Al changes places with Cl on the Sn of SnCl4.", "about": "One reaction of two uncharged molecules in the gas. The first is a precursor for atomic layer or chemical vapour deposition, a fragment of one or the product of its earlier exchanges, and the other a co-reactant, etchant, by-product or radical that it may meet. Such reactions run where doses overlap, and are only analogues of those on a surface. The reaction was listed by rule, so the same pair may react faster in another way, and its molecules may never have been made. Each is taken as a monomer, though some, such as BH3 and many of Al's, dimerise. Formulas show which atoms are joined, and no multiple bonds.", "method": {"program": "PySCF 2.15.1, in Gaussian basis sets with density fitting. Elements beyond Kr have scalar-relativistic core potentials, and lighter ones no relativity.", "search": "The learned potential OrbMol-v2 searched each molecule's shapes, conformers and spins. It sought the path from random guesses with the bonds half made, and by drawing the free molecules together, and followed each saddle down on both sides. Isomers of one complex are taken to interconvert freely.", "structures": "The lowest few forms of each molecule and the lowest path's saddles were relaxed in ωB97X-D3(BJ), in def2-TZVP with def2-SVP on C and H. So were that path's intermediates, and the reactants' complex and the deepest one where the potential binds them by over 34 kJ/mol, in one whole spin. That functional also gave the harmonic vibrations (by finite differences), the dipoles, the Mayer bond orders and the Hirshfeld charges, whose free atoms are spherical, spin-restricted Hartree–Fock ones.", "energies": "Single points on those structures in def2-TZVPD, with no counterpoise correction. ωB97M-V is the main method, and each molecule has the spin that is lowest in it. Open shells are unrestricted, and so is a singlet saddle, pair's complex or molecule with a partly filled d shell, where ωB97X-D3(BJ) finds that lower. Those states were tested for stability only in that functional, from which the others start. The d⁰ molecules of Cr, Ru and Os were tested too, unless a doubt says otherwise, but are taken as open shells only where all four functionals prefer that by 8 kJ/mol or more, since exact exchange favours it. Other singlet molecules are restricted and untested. r²SCAN has no exact exchange, and usually puts barriers too low. Spin–orbit coupling is left out, but for the levels of free O, OH and halogen atoms, which are from separate first-order PBE0 runs in our DFT code.", "CCSD(T)": "On restricted Hartree–Fock orbitals with a frozen core, in def2-TZVPP, plus MP2's change on going to def2-QZVPP. It isn't extrapolated to a complete basis. Transition metals' outer s and p shells, and the d shells of Ga to Br and In to I, are correlated in these valence bases with no counterpoise correction, which overbinds their saddles and complexes (by up to 26 kJ/mol, or 39%, in a few tests in MP2).", "thermal_terms": "Ideal gases at 1 bar, of rigid rotors with unscaled harmonic vibrations, each in one conformer. The entropy of modes under about 100 cm⁻¹ is damped by Grimme's formula. All the methods share these terms.", "rates": "Transition-state theory from the free reactants over each saddle, with Eckart's tunnelling. That is in series with their meeting, as hard spheres 5 Å across, and with the products' parting, by detailed balance with such a meeting (or for a single product, with its falling apart at kT/h). They're forward rates, in the limit of high pressure, with any complex in a steady state. An error of 10 kJ/mol changes one eightfold at 300 °C. The shared entropies' error can be tenfold too, and isn't in the spread."}, "known_errors": ["Against measurements on small molecules, ωB97M-V missed three of our five marks. Its reaction enthalpies are off by 7 kJ/mol on average (8%) in 27 cases with no transition metal, which passed, and by 20 (24%) in 14 with one, which missed. Its 16 rates of abstraction are off threefold on average, which passed. Its 12 other rates are off twentyfold, and their changes between like cases by 106%, which missed. The worst are its only two of transition metals: Ti(NMe2)4 with NH3 is ten million times too slow, for no known reason, and Fe(CO)4 with H2, which changes spin, 20,000 times too fast. Its 20 activation energies are off by 7 kJ/mol (42%), which missed. In that order CCSD(T), which lacks that Ti case, is off by 6%, 16%, elevenfold, eightfold and 21%. Four more cases have no calculated rate. Nearly all the rates are of silanes and germanes, and none is of Mo, W, Ru, Rh or Ir, nor of an exchange between centres, a silylation, an addition to an oxo or a transfer of O.", "In 47 random cases with a rate, most of them small, a separate search from other random starts gave one over ten times higher in 1 (2%), by 300,000 times, and over ten times lower in 2.", "DFT refines only the potential's lowest saddle for a stage, unless that fails. "], "molecules": {"Al(CH3)2Cl": {"spin": "singlet", "reacting_bonds": ["Al–C 1.94 Å, order 1.10"], "charges_e": ["Al +0.58"], "dipole_D": 2.18, "symmetry_number": 2}, "SnCl4": {"spin": "singlet", "reacting_bonds": ["Sn–Cl 2.28 Å, order 1.04"], "charges_e": ["Sn +0.56"], "dipole_D": 0.02, "symmetry_number": 12}, "Al(CH3)Cl2": {"spin": "singlet", "reacting_bonds": ["Al–Cl 2.09 Å, order 1.21"], "charges_e": ["Al +0.56"], "dipole_D": 2.13, "symmetry_number": 2}, "Sn(CH3)Cl3": {"spin": "singlet", "reacting_bonds": ["Sn–C 2.10 Å, order 1.08"], "charges_e": ["Sn +0.56"], "dipole_D": 3.38, "symmetry_number": 3}}, "reaction_enthalpy_at_298_K_kJ_mol": {"ωB97M-V": -87.9, "PW6B95-D3(BJ)": -87.1, "PBE0-D3(BJ)": -87.5, "r²SCAN-D4": -88.5, "CCSD(T)": -92.3, "range": "5.2 kJ/mol, 6% of their mean size", "signs": "agree"}, "of_which_zero_point_kJ_mol": 3.8, "reaction_entropy_at_298_K_J_mol_K": 9.7, "ωB97M-V_reaction_free_energy_at_1_bar_kJ_mol": {"100 °C": -91.6, "200 °C": -92.7, "300 °C": -93.7, "400 °C": -94.8}, "paths": [{"whole_spin": "singlet", "tries": 128, "path": "The lowest found. A lower one may exist.", "stages": [{"saddle_between": "the reactants' complex and the products' complex, by descents on the potential, whose saddle is like this one", "imaginary_mode_cm-1": "110i", "enthalpy_over_the_free_reactants_at_298_K_kJ_mol": {"ωB97M-V": -4.2, "PW6B95-D3(BJ)": -14.7, "PBE0-D3(BJ)": -11.4, "r²SCAN-D4": -12.9, "CCSD(T)": 0.3, "range": "15.0 kJ/mol, 172% of their mean size", "signs": "too near zero to tell"}, "of_which_zero_point_kJ_mol": 5.0, "entropy_at_298_K_J_mol_K": -186.8, "parting": ["Al–C 1.99 Å, order 0.86", "Sn–Cl 2.60 Å, order 0.48"], "forming": ["Al–Cl 2.23 Å, order 0.77", "Sn–C 2.72 Å, order 0.31"], "other_bonds_between_the_two": ["Cl–Sn 2.61 Å, order 0.47"], "charge_on_the_first_reactants_atoms_e": 0.1, "structure_Å": "Al 0.00 0.00 0.00; C 0.85 1.33 1.11; H 0.46 2.34 0.88; H 1.94 1.34 0.96; H 0.66 1.14 2.18; C 0.51 -1.91 0.17; H 0.19 -2.90 -0.21; H 0.37 -2.00 1.26; H 1.59 -1.86 -0.06; Cl 0.06 0.29 -2.21; Sn -1.40 -1.82 -1.77; Cl -2.97 -1.10 -3.28; Cl 0.10 -3.03 -3.03; Cl -2.47 -3.49 -0.60; Cl -2.23 -0.13 0.03"}], "lowest_complexes_found": [{"what": "the products' complex", "enthalpy_over_the_free_reactants_at_298_K_kJ_mol": {"ωB97M-V": -149.9, "PW6B95-D3(BJ)": -152.2, "PBE0-D3(BJ)": -151.2, "r²SCAN-D4": -149.8, "range": "2.4 kJ/mol, 2% of their mean size", "signs": "agree"}, "entropy_at_298_K_J_mol_K": -166.3, "parting": ["Al–C 4.02 Å, order 0.00", "Sn–Cl 3.02 Å, order 0.23"], "forming": ["Al–Cl 2.16 Å, order 0.93", "Sn–C 2.09 Å, order 1.11"], "other_bonds_between_the_two": ["Al–Cl 2.36 Å, order 0.54"], "charge_on_the_first_reactants_atoms_e": 0.02}, {"what": "the reactants' complex", "enthalpy_over_the_free_reactants_at_298_K_kJ_mol": {"ωB97M-V": -37.1, "PW6B95-D3(BJ)": -40.4, "PBE0-D3(BJ)": -40.9, "r²SCAN-D4": -40.2, "range": "3.8 kJ/mol, 10% of their mean size", "signs": "agree"}, "entropy_at_298_K_J_mol_K": -163.7, "parting": ["Al–C 1.94 Å, order 1.14", "Sn–Cl 2.41 Å, order 0.70"], "forming": ["Al–Cl 2.38 Å, order 0.50", "Sn–C 4.33 Å, order 0.00"], "other_bonds_between_the_two": ["Cl–Sn 2.64 Å, order 0.50"], "charge_on_the_first_reactants_atoms_e": -0.02}]}], "rates": {"°C": [100, 200, 300, 400], "log10_rate_constant_cm3_per_molecule_and_s": {"ωB97M-V": [-15.6, -15.5, -15.4, -15.3], "PW6B95-D3(BJ)": [-14.1, -14.4, -14.5, -14.5], "PBE0-D3(BJ)": [-14.6, -14.7, -14.8, -14.8], "r²SCAN-D4": [-14.4, -14.5, -14.6, -14.6], "CCSD(T)": [-16.2, -16.0, -15.8, -15.7], "range": [2.1, 1.6, 1.3, 1.2]}, "ωB97M-V_log10_chance_per_collision": [-6.0, -6.0, -5.9, -5.9], "ωB97M-V_limited_at_300_°C_by": "a saddle", "ωB97M-V_tunnelling_factor_at_the_highest_saddle": [1.0, 1.0, 1.0, 1.0]}, "doubts": ["Some of these results are doubtful; see the notes after them."], "notes_on_the_results": {"doubts": ["Its highest saddle lies below the free reactants in electronic energy, where transition-state theory overstates the rate. No barrier was sought on the way into the complex before it."]}, "run_times": ["search over shapes, conformers and spins, with the learned potential OrbMol-v2, 4 runs (5 to 10 atoms): 13 to 28 s each on 4 vCPUs (AMD EPYC, Intel Xeon).", "ωB97X-D3(BJ) relaxations and vibrations, and single points in four functionals, in PySCF, 2 runs (7 to 10 atoms): 96 to 141 s each on 4 vCPUs (AMD EPYC).", "ωB97X-D3(BJ) relaxations and vibrations, and single points in four functionals, in PySCF, 2 runs (5 to 8 atoms): 148 to 289 s each on 8 vCPUs (Intel Xeon).", "search for a reaction's path, with the learned potential OrbMol-v2, 2 runs (15 atoms): 197 to 303 s each on 16 vCPUs (AMD EPYC, Intel Xeon).", "ωB97X-D3(BJ) saddle search and vibrations, and single points in four functionals, in PySCF (15 atoms): 956 s on 16 vCPUs (Intel Xeon).", "ωB97X-D3(BJ) relaxation of a complex, its vibrations, and single points in four functionals, in PySCF, 2 runs (15 atoms): 1,525 to 2,675 s each on 16 vCPUs (AMD EPYC).", "CCSD(T) in a triple-zeta basis, and MP2 in that and a quadruple-zeta one, in PySCF (15 atoms): 2,908 s on 32 vCPUs (AMD EPYC).", "CCSD(T) in a triple-zeta basis, and MP2 in that and a quadruple-zeta one, in PySCF, 4 runs (5 to 10 atoms): 114 to 520 s each on 8 vCPUs (AMD EPYC)."]}